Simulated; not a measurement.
{"formula": "Rb2Gd4Ag4S9", "space_group": "C2/m", "property": "magnetic ground state among collinear orders", "method": {"name": "r²SCAN", "program": "dft", "known_error": "On compounds whose moments are Gd's in our tests, it told rightly whether a magnet has a net moment or is an antiferromagnet in 74 of 88, and gave a net moment to 14 of the 68 antiferromagnets. Its competing phases and elements may have used any of our builds. Put on one zero, their energies agreed within 0.13 meV per atom in nine of ten, but about one magnetic run in fifty ended in another state."}, "notes": ["The moments are spins alone, and a site's is that within a sphere whose radius is about 0.4 of its atom's shortest bond.", "A label such as Gd1 counts that element's sites, in the structure's order.", "The gap in r²SCAN is typically 20 to 30% too narrow, by our tests."], "caution": "Some of these results are doubtful; see the notes after them.", "values": {"magnetic_order": "antiferromagnetic", "kind_of_order_is_decided_in_this_method": true, "net_moment_μB_per_formula_unit": 0.0, "site_moments_μB": {"Gd1": [6.96, -6.96], "Gd2": [6.97, -6.97]}, "list_of_orders": [{"order": "spins opposed in all of the Gd1–Gd1 pairs at 4.14 Å, 2/3 of the Gd2–Gd2 pairs at 4.14 Å, all of the Gd1–Gd2 pairs at 5.25 Å, all of the Gd2–Gd2 pairs at 5.85 Å and none of the Gd1–Gd1 pairs at 6.52 Å", "energy_meV_per_magnetic_atom": -2.7}, {"order": "spins opposed in all of the Gd1–Gd1 pairs at 4.14 Å, 2/3 of the Gd2–Gd2 pairs at 4.14 Å, all of the Gd1–Gd2 pairs at 5.25 Å, all of the Gd2–Gd2 pairs at 5.85 Å and all of the Gd1–Gd1 pairs at 6.52 Å", "energy_meV_per_magnetic_atom": -2.7}, {"order": "spins opposed in all of the Gd1–Gd1 pairs at 4.14 Å, 2/3 of the Gd2–Gd2 pairs at 4.14 Å, none of the Gd1–Gd2 pairs at 5.25 Å, all of the Gd2–Gd2 pairs at 5.85 Å and none of the Gd1–Gd1 pairs at 6.52 Å", "energy_meV_per_magnetic_atom": -2.6}, {"order": "the ground state's order (spins opposed in none of the Gd1–Gd1 pairs at 4.14 Å, 1/3 of the Gd2–Gd2 pairs at 4.14 Å, all of the Gd1–Gd2 pairs at 5.25 Å, all of the Gd2–Gd2 pairs at 5.85 Å and all of the Gd1–Gd1 pairs at 6.52 Å)", "energy_meV_per_magnetic_atom": -2.6}, {"order": "parallel spins", "energy_meV_per_magnetic_atom": 0}]}, "structure": {"cell": {"a": 14.434, "b": 4.137, "c": 16.456, "beta": 109.44}, "sites": [["Rb", "4i", 0.033, 0, 0.772], ["Ag", "4i", 0.2443, 0, 0.2266], ["Ag", "4i", 0.4359, 0, 0.5488], ["Gd", "4i", 0.2347, 0, 0.6076], ["Gd", "4i", 0.3483, 0, 0.9457], ["S", "2a", 0, 0, 0], ["S", "4i", 0.1522, 0, 0.4264], ["S", "4i", 0.2898, 0, 0.0923], ["S", "4i", 0.3578, 0, 0.7798], ["S", "4i", 0.3826, 0, 0.3714]], "relaxed_in": "r²SCAN", "starting_structure": "a guess, made by putting other elements into another crystal's structure, and relaxing or resizing it with learned potentials"}, "ground_state": {"method": "r²SCAN", "program": "dft", "energy_above_hull_meV_per_atom": 10}, "notes_on_the_results": {"notes": ["By their coarse meshes of k-points, the list's energies can be several meV off.", "Spins are opposed in 1/3 of the Gd2–Gd2 pairs at 4.14 Å and in all of the Gd1–Gd1 pairs at 4.25 Å. The spins form alternating (1 0 −1) layers, 2.8 to 3.4 Å apart. The pairs that S bridges at over 140° are Gd–S–Gd at 5.25 Å (141°) and 5.85 Å (180°), all opposed.", "This is the lowest state found from 26 collinear starts. The list's distances and energies, per Gd, are from rougher runs with fewer k-points, on the structure relaxed from parallel spins. With the full k-points, and relaxed only where that promised a gain, this state lies 2.5 meV per Gd below parallel spins. Relaxing this order promised next to no gain, so its structure is the one to which the parallel start relaxed. The order that is lowest in the list has no final run to set against this one, so the pattern of the opposed spins is in doubt. The list leaves out further states, from −2.6 up."]}}